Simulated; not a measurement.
{"series": "Local modes of Na on a site of Cd paired with another defect, in zinc-blende CdTe", "what_changes": "the partner, with the pair's charge", "about": "These values are gathered from the members' own records, and the series may have further members that aren't given here. A pair of members is compared in the methods that have both. The methods disagree on it if two put it in opposite orders, each by more than any stated margin, and it's otherwise too close to tell if one is within that margin. Signs are counted likewise. A percentage is null where the mean size is within the margin. Agreement between methods doesn't show that they're right.", "quantities": [{"quantity": "the harmonic wavenumber of the highest local vibrational mode of the defect's light atoms and their neighbours, in cm⁻¹", "methods_and_checks": ["Plane-wave PAW DFT in VASP, by finite displacements, in cells of 64 to 224 sites. Each method relaxes the defect itself, on one fixed lattice. A mode counts as local only outside the host's phonon bands, so a defect with none may still vibrate faster than one whose mode lies in a gap between them. Another method's value is for the mode that is highest in r²SCAN, though it may not be that method's own highest. It's r²SCAN's value times their ratio, which may be from a smaller cell or fewer k-points. A small v is a vacancy. For modes of heavier atoms, r²SCAN passed a check against 45 measured lines in semiconductors, with none in an oxide. It found no mode for one. Its harmonic values of the rest were 2.0% off on average and 9% at worst, and its changes between defects in one host were 8% off, with the right sign in 269 of the 270 that were over 3%. HSE06 was about 2% off, and PBEsol and RPBE 3 to 4% too low."], "members": [{"member": "Na_Cd–Na_Cd(0)", "note": "In r²SCAN it lies 24% above the host's phonon bands. The light atom with the largest share is Na (78%), which is nearest to Te at 2.98 Å and Te at 3.02 Å.", "r²SCAN": 196.0, "HSE06": 199.0, "PBEsol": 190.0}, {"member": "Cl_Te–Na_Cd(0)", "note": "In r²SCAN it lies 32% above the host's phonon bands. The light atom with the largest share is Na (72%), which is nearest to Cl at 2.69 Å and Te at 3.04 Å.", "r²SCAN": 210.0, "HSE06": 192.0, "PBEsol": 183.0, "RPBE": 224.0}, {"member": "Ag_Cd–Na_Cd(0)", "note": "In r²SCAN it lies 6% above the host's phonon bands, but so near them that the longest longitudinal optical waves, which the cell lacks, may reach it. The light atom with the largest share is Na (31%), which is nearest to Te at 3.11 Å and Te at 3.12 Å. The defect has another mode, which lies higher and above the bands, but has no value here.", "r²SCAN": 168.0, "HSE06": 167.0, "PBEsol": 158.0, "RPBE": 170.0}], "agreement": {"margin": 10.0, "all methods": {"on_each_member's_sign": {"agree": 3, "disagree": 0}, "on_each_pair's_order": {"agree": 2, "disagree": 0, "too_close_to_tell": 1}}, "HSE06 against r²SCAN": {"on_each_member's_sign": {"agree": 3, "disagree": 0}, "on_each_pair's_order": {"agree": 2, "disagree": 0, "too_close_to_tell": 1}, "mean_difference": -5.33, "mean_absolute_difference_as_percent_of_the_mean_size": 3.8, "mean_absolute_difference_in_changes_between_members_as_percent_of_their_mean_size": 50.0}, "PBEsol against r²SCAN": {"on_each_member's_sign": {"agree": 3, "disagree": 0}, "on_each_pair's_order": {"agree": 2, "disagree": 0, "too_close_to_tell": 1}, "mean_difference": -14.3, "mean_absolute_difference_as_percent_of_the_mean_size": 7.5, "mean_absolute_difference_in_changes_between_members_as_percent_of_their_mean_size": 50.0}, "RPBE against r²SCAN": {"on_each_member's_sign": {"agree": 2, "disagree": 0}, "on_each_pair's_order": {"agree": 1, "disagree": 0}, "mean_difference": 8.0, "mean_absolute_difference_as_percent_of_the_mean_size": 4.2, "mean_absolute_difference_in_changes_between_members_as_percent_of_their_mean_size": 28.6}}}]}